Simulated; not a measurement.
{"material": "Fm-3m CaTe(100) on P4₂/nmc HfO₂(001)", "family": "junctions of semiconductors and insulators", "design": {"substrate": "HfO2 P4_2/nmc", "film": "CaTe", "fit": 1}, "method": "One abrupt interface between two stoichiometric slabs in vacuum, at 0 K, with the film strained to the substrate. Indices are on the axes of each space group's standard setting. Each crystal was relaxed beforehand in r²SCAN+rVV10 in VASP. The learned potential PET-MAD ranked its faces and endings, and with D3 chose the arrangement, and but for magnetic metals and some other magnets set the film's thinning and inner displacements and each slab's far face, which DFT holds as they are. r²SCAN+rVV10 in our DFT code (PAW, 480 eV, dipole correction) relaxed up to 6 Å on each side of the interface, and the same atoms of each slab alone, for up to three pairs of endings. The values are those of the pair with the highest work of separation less the cost of its two cuts, which is the potential's less what the bare slabs gain in DFT. Band edges are those of the unstrained bulk crystals in HSE06, plus any spin–orbit shift from r²SCAN in VASP, lined up by the atoms' potentials in each slab's middle, and followed to the interface along any field there.", "check_against_measurements": {"summary": "The valence offsets were compared with published measurements on 103 pairs, whatever face was measured, and the conduction offsets on 40, many of them derived from measured gaps. They were 0.91 and 0.93 eV off (root mean square). Half of the valence offsets were within 0.38 eV, but 19 missed by over 1 eV, and the worst by 3.9 eV. Sorted afterwards, those with a face that is said to be made neutral by a partly filled plane, or with a warning of a field, did no better than predicting no change, and those with a gap of over 6 eV were about 1.2 eV off. The work and the dipole are unchecked. About a fifth of the library was added after this comparison: most of its magnets, ordered alloys and semimetals, every crystal of over 24 atoms, and those with Pr, Nd or a noble gas.", "properties": {"valence offset": {"bar": "missed, with a mean error in a change of 0.92 eV, against a bar of 0.35 and 1.76 for predicting no change", "least_change_taken_as_resolved": "0.95 eV"}, "conduction offset": {"bar": "missed, with a mean error in a change of 0.70 eV, against a bar of 0.35 and 1.42 for predicting no change", "least_change_taken_as_resolved": "0.95 eV"}}}, "known_limit": "Our DFT code often warns that a k-mesh, which is shifted off Γ, lacks the crystal's symmetry. For 107 bulk crystals with that warning, the HSE06 gaps were within 0.1 eV of VASP's. Its effect on the slabs is untested.", "warnings": ["Nothing tests how far the two crystals would react in time, or whether this interface could be grown. Other faces, endings or oxygen contents can give very different values."], "caution": "Some of these results are doubtful; see the notes after them.", "substrate": {"formula": "HfO2", "space_group": "P4_2/nmc", "lattice_lengths_A": [3.564, 3.564, 5.152], "face": "(001)", "cells_in_the_ending": 1, "outer_planes_before_relaxing": "O, Hf at 1.0 Å, O at 2.1 Å, O at 2.6 Å", "on_the_relaxed_bare_face": "each element's outermost atom lies at a depth of 0.0 Å for O and 0.9 Å for Hf", "hse06_gap_eV": 6.3, "r2scan_rvv10_gap_without_spin_orbit_coupling_eV": 5.16, "spin_orbit_coupling_included": true, "bare_ionisation_energy_eV": 9.05, "bare_electron_affinity_eV": 2.75}, "film": {"formula": "CaTe", "space_group": "Fm-3m", "lattice_lengths_A": [6.36, 6.36, 6.36], "face": "(100)", "cells_in_the_ending": 1, "outer_planes_before_relaxing": "CaTe, CaTe at 3.2 Å", "on_the_relaxed_bare_face": "each element's outermost atom lies at a depth of 0.0 Å for Te and 0.2 Å for Ca", "note": "The lattice lengths are the unstrained crystal's, and the bare levels the strained film's.", "hse06_gap_eV": 2.02, "r2scan_rvv10_gap_without_spin_orbit_coupling_eV": 1.9, "spin_orbit_coupling_included": true, "bare_ionisation_energy_eV": 4.67, "bare_electron_affinity_eV": 2.64}, "fit": "5 cells of CaTe(100) on 8 of HfO₂(001), with [031] along [110], in 101.6 Å² and 228 atoms; the film is strained by +0.2% and +0.2% in the plane and +0.1% along its normal", "values": {"valence_offset_eV": 3.97, "conduction_offset_eV": -0.31, "work_of_separation_J_per_m2": 0.76, "shortest_distance_across_A": 2.25, "interface_dipole_eV": -0.42, "alignment": "straddling (type I), with the lower conduction edge in CaTe and the higher valence edge in CaTe"}, "standard_errors": {}, "definitions": {"valence_offset_eV": "The film's valence edge less the substrate's.", "conduction_offset_eV": "The film's conduction edge less the substrate's.", "work_of_separation_J_per_m2": "The energy to part the interface into two relaxed slabs, with the film still strained.", "shortest_distance_across_A": "The shortest distance between an atom of the substrate and one of the film.", "interface_dipole_eV": "How far joining raises the film's levels against the substrate's, from where a common vacuum level puts them."}, "search": ["the learned potential PET-MAD, with D3's dispersion, relaxed 32 placings, and has a work of separation of 0.82 J/m² for this one", "HfO₂ ends, before relaxing and in one cell of its face, in O, Hf at 1.0 Å, O at 2.1 Å, O at 2.6 Å", "CaTe ends, before relaxing and in one cell of its face, in CaTe, CaTe at 3.2 Å"], "other_endings": [], "bonding": "shortest distance across 2.25 Å (Ca–O, the film's atom first); contacts within 1.17 times their covalent radii and 0.7 Å of both atoms' shortest: Ca–O 7.9 per nm² at 2.25–2.80 Å, Te–Hf 3.9 per nm² at 2.87–3.58 Å", "structure": {"cell_A": [[7.128, 7.128, 0.0], [-7.128, 7.128, 0.0], [0.0, 0.0, 50.4]], "symbols": "O Hf O O Hf O O Hf O O Hf O O Hf O O Hf O O Hf O O Hf O O Hf O O Hf O O Hf O O Hf O O Hf O O Hf O O Hf O O Hf O O Hf O O Hf O O Hf O O Hf O O Hf O O Hf O O Hf O O Hf O O Hf O O Hf O O Hf O O Hf O O Hf O O Hf O O Hf O O Hf O O Hf O O Hf O O Hf O O Hf O O Hf O O Hf O O Hf O O Hf O O Hf O O Hf O O Hf O O Hf O O Hf O O Hf O O Hf O O Hf O O Hf O O Hf O O Hf O O Hf O O Hf O O Hf O O Hf O O Hf O Ca Te Ca Te Ca Te Ca Te Ca Te Ca Te Ca Te Ca Te Ca Te Ca Te Ca Te Ca Te Ca Te Ca Te Ca Te Ca Te Ca Te Ca Te Ca Te Ca Te Ca Te Ca Te Ca Te Ca Te Ca Te Ca Te Ca Te Ca Te Ca Te Ca Te", "substrate_atoms": 168, "positions_from_the_learned_potential_A": [[-1.81, 3.57, 7.28], [-1.8, 5.35, 8.22], [-3.59, 5.36, 9.15], [-1.8, 3.57, 9.89], [3.54, 10.69, 10.86], [-3.57, 5.35, 11.86], [-1.78, 3.56, 12.45], [-1.78, 5.35, 13.47], [-3.56, 5.35, 14.51], [-1.78, 3.56, 15.01], [-3.56, 3.56, 16.04], [-3.56, 5.35, 17.08], [-1.78, 3.56, 17.58], [-1.78, 5.35, 18.62], [-3.58, 5.41, 19.67], [-1.7, 3.73, 20.28], [-3.56, 3.6, 21.18], [-3.38, 5.43, 22.25], [-1.76, 3.49, 23.03], [-1.62, 5.36, 23.71], [-3.19, 5.54, 24.94], [-1.81, 7.14, 7.28], [-1.8, 8.92, 8.22], [-3.59, 8.92, 9.15], [-1.8, 7.14, 9.89], [-3.59, 7.13, 10.86], [-3.57, 8.91, 11.86], [-1.78, 7.13, 12.45], [-1.78, 8.91, 13.47], [-3.56, 8.91, 14.51], [-1.78, 7.13, 15.01], [-3.56, 7.13, 16.04], [-3.56, 8.91, 17.08], [-1.78, 7.13, 17.58], [-1.78, 8.91, 18.62], [-3.58, 9.05, 19.65], [-1.82, 7.25, 20.21], [-3.52, 7.26, 21.31], [-3.04, 9.08, 22.17], [-1.41, 7.13, 22.8], [-1.4, 8.99, 23.6], [-2.81, 9.08, 24.92], [-5.37, 7.14, 7.28], [1.76, 1.79, 8.22], [-0.02, 1.79, 9.15], [-5.37, 7.14, 9.89], [7.1, 7.13, 10.86], [-0.0, 1.78, 11.86], [-5.34, 7.13, 12.45], [1.78, 1.78, 13.47], [0.0, 1.78, 14.51], [-5.35, 7.13, 15.01], [0.0, 0.0, 16.04], [0.0, 1.78, 17.08], [-5.35, 7.13, 17.58], [1.78, 1.78, 18.62], [-0.02, 1.77, 19.69], [-5.3, 7.28, 20.31], [-0.04, 0.05, 21.09], [-0.34, 1.61, 22.26], [-4.77, 7.39, 23.15], [-4.85, 9.13, 24.36], [0.31, 1.61, 24.83], [1.76, 3.57, 7.28], [1.76, 5.35, 8.22], [-0.02, 5.36, 9.15], [1.76, 3.57, 9.89], [-0.02, 3.56, 10.86], [-0.0, 5.35, 11.86], [1.78, 3.56, 12.45], [1.78, 5.35, 13.47], [-0.0, 5.35, 14.51], [1.78, 3.56, 15.01], [0.0, 3.56, 16.04], [-0.0, 5.35, 17.08], [1.78, 3.56, 17.58], [1.78, 5.35, 18.62], [0.02, 5.66, 19.57], [1.66, 3.62, 20.13], [0.0, 3.34, 21.3], [0.12, 5.23, 22.13], [1.77, 3.2, 22.66], [1.66, 5.08, 23.6], [0.02, 5.19, 24.77], [1.76, 7.14, 7.28], [1.76, 8.92, 8.22], [-0.02, 8.92, 9.15], [1.76, 7.14, 9.89], [-0.02, 7.13, 10.86], [-0.0, 8.91, 11.86], [1.78, 7.13, 12.45], [1.78, 8.91, 13.47], [-0.0, 8.91, 14.51], [1.78, 7.13, 15.01], [0.0, 7.13, 16.04], [-0.0, 8.91, 17.08], [1.78, 7.13, 17.58], [1.78, 8.91, 18.62], [0.01, 8.88, 19.63], [1.92, 7.23, 20.27], [0.02, 7.16, 21.1], [0.28, 9.01, 22.12], [1.87, 7.05, 23.04], [1.93, 8.97, 23.73], [0.21, 9.09, 24.81], [1.76, 10.7, 7.28], [1.76, 12.48, 8.22], [-0.02, 12.48, 9.15], [1.76, 10.7, 9.89], [-0.02, 10.69, 10.86], [-0.0, 12.48, 11.86], [1.78, 10.69, 12.45], [-5.35, 5.35, 13.47], [0.0, 12.47, 14.51], [1.78, 10.69, 15.01], [-0.0, 10.69, 16.04], [0.0, 12.47, 17.08], [1.78, 10.69, 17.58], [-5.35, 5.35, 18.62], [-0.0, 12.62, 19.68], [1.75, 10.85, 20.25], [0.03, 10.88, 21.29], [0.23, 12.73, 22.31], [1.98, 10.88, 22.98], [-4.92, 5.54, 23.9], [0.47, 13.04, 24.89], [-1.81, 10.7, 7.28], [5.32, 5.35, 8.22], [3.54, 5.36, 9.15], [-1.8, 10.7, 9.89], [3.54, 3.56, 10.86], [3.56, 5.35, 11.86], [-1.78, 10.69, 12.45], [5.35, 5.35, 13.47], [3.56, 5.35, 14.51], [-1.78, 10.69, 15.01], [3.56, 3.56, 16.04], [3.56, 5.35, 17.08], [-1.78, 10.69, 17.58], [5.35, 5.35, 18.62], [3.56, 5.29, 19.71], [-1.72, 10.8, 20.28], [3.48, 3.57, 21.11], [3.49, 5.18, 22.39], [-1.29, 10.92, 23.04], [-1.22, 12.62, 24.03], [2.33, 3.9, 25.05], [5.32, 7.14, 7.28], [5.32, 8.92, 8.22], [3.54, 8.92, 9.15], [5.33, 7.14, 9.89], [3.54, 7.13, 10.86], [3.56, 8.91, 11.86], [5.35, 7.13, 12.45], [-1.78, 1.78, 13.47], [3.56, 8.91, 14.51], [5.35, 7.13, 15.01], [3.56, 7.13, 16.04], [3.56, 8.91, 17.08], [5.35, 7.13, 17.58], [-1.78, 1.78, 18.62], [3.59, 9.24, 19.58], [5.23, 7.18, 20.28], [3.54, 7.02, 21.45], [3.46, 8.92, 22.15], [5.13, 7.09, 23.23], [-1.56, 1.79, 24.08], [3.55, 8.84, 24.88], [-1.37, 2.69, 42.96], [-2.8, 5.55, 43.12], [-2.79, 5.55, 39.92], [-1.37, 2.7, 39.87], [-1.37, 2.69, 36.72], [-2.8, 5.55, 36.72], [-2.8, 5.55, 33.54], [-1.37, 2.69, 33.54], [-1.36, 2.69, 30.33], [-2.81, 5.54, 30.44], [-2.84, 5.58, 27.24], [-1.43, 2.74, 27.19], [-4.22, 8.4, 42.96], [1.48, 4.12, 43.12], [1.48, 4.12, 39.92], [-4.22, 8.4, 39.87], [-4.22, 8.4, 36.72], [1.48, 4.12, 36.72], [1.48, 4.12, 33.54], [-4.22, 8.4, 33.54], [-4.26, 8.4, 30.4], [1.51, 4.14, 30.34], [1.29, 4.22, 27.0], [-4.32, 8.4, 27.36], [4.33, 5.55, 42.96], [2.91, 8.4, 43.12], [2.91, 8.4, 39.92], [4.33, 5.55, 39.87], [4.33, 5.55, 36.72], [2.9, 8.4, 36.72], [2.9, 8.4, 33.54], [4.33, 5.55, 33.54], [4.37, 5.52, 30.32], [2.96, 8.36, 30.37], [2.96, 8.47, 27.1], [4.56, 5.57, 26.64], [1.48, 11.25, 42.96], [0.05, 14.1, 43.12], [0.06, 14.1, 39.92], [1.48, 11.25, 39.87], [1.48, 11.25, 36.72], [0.05, 14.1, 36.72], [0.05, 14.1, 33.54], [1.48, 11.25, 33.54], [1.48, 11.22, 30.32], [0.02, 14.09, 30.34], [-6.95, 7.05, 26.95], [1.53, 11.22, 27.26], [0.06, 6.97, 42.96], [-1.37, 9.82, 43.12], [-1.37, 9.83, 39.92], [0.05, 6.97, 39.87], [0.05, 6.97, 36.72], [-1.37, 9.82, 36.72], [-1.37, 9.82, 33.54], [0.05, 6.97, 33.54], [0.06, 6.99, 30.42], [-1.4, 9.84, 30.34], [-1.31, 9.61, 26.88], [0.1, 7.0, 27.44]], "relaxed_positions_A": [[-1.81, 3.57, 7.28], [-1.8, 5.35, 8.22], [-3.59, 5.36, 9.15], [-1.8, 3.57, 9.89], [3.54, 10.69, 10.86], [-3.57, 5.35, 11.86], [-1.78, 3.56, 12.45], [-1.78, 5.35, 13.47], [-3.56, 5.35, 14.51], [-1.78, 3.56, 15.01], [-3.56, 3.56, 16.04], [-3.56, 5.35, 17.08], [-1.78, 3.56, 17.58], [-1.78, 5.35, 18.62], [-3.58, 5.37, 19.64], [-1.7, 3.71, 20.26], [-3.57, 3.61, 21.18], [-3.39, 5.42, 22.24], [-1.75, 3.49, 23.02], [-1.61, 5.36, 23.72], [-3.18, 5.56, 24.93], [-1.81, 7.14, 7.28], [-1.8, 8.92, 8.22], [-3.59, 8.92, 9.15], [-1.8, 7.14, 9.89], [-3.59, 7.13, 10.86], [-3.57, 8.91, 11.86], [-1.78, 7.13, 12.45], [-1.78, 8.91, 13.47], [-3.56, 8.91, 14.51], [-1.78, 7.13, 15.01], [-3.56, 7.13, 16.04], [-3.56, 8.91, 17.08], [-1.78, 7.13, 17.58], [-1.78, 8.91, 18.62], [-3.58, 9.07, 19.62], [-1.83, 7.23, 20.2], [-3.52, 7.26, 21.34], [-3.02, 9.09, 22.13], [-1.44, 7.13, 22.77], [-1.41, 8.99, 23.6], [-2.81, 9.09, 24.9], [-5.37, 7.14, 7.28], [1.76, 1.79, 8.22], [-0.02, 1.79, 9.15], [-5.37, 7.14, 9.89], [7.1, 7.13, 10.86], [-0.0, 1.78, 11.86], [-5.34, 7.13, 12.45], [1.78, 1.78, 13.47], [0.0, 1.78, 14.51], [-5.35, 7.13, 15.01], [0.0, 0.0, 16.04], [0.0, 1.78, 17.08], [-5.35, 7.13, 17.58], [1.78, 1.78, 18.62], [-0.02, 1.76, 19.66], [-5.28, 7.29, 20.31], [-0.04, 0.06, 21.08], [-0.33, 1.62, 22.24], [-4.74, 7.39, 23.16], [-4.87, 9.12, 24.41], [0.29, 1.59, 24.8], [1.76, 3.57, 7.28], [1.76, 5.35, 8.22], [-0.02, 5.36, 9.15], [1.76, 3.57, 9.89], [-0.02, 3.56, 10.86], [-0.0, 5.35, 11.86], [1.78, 3.56, 12.45], [1.78, 5.35, 13.47], [0.0, 5.35, 14.51], [1.78, 3.56, 15.01], [0.0, 3.56, 16.04], [0.0, 5.35, 17.08], [1.78, 3.56, 17.58], [1.78, 5.35, 18.62], [0.02, 5.65, 19.56], [1.66, 3.61, 20.11], [0.01, 3.35, 21.31], [0.13, 5.24, 22.11], [1.77, 3.21, 22.65], [1.67, 5.08, 23.61], [0.02, 5.21, 24.74], [1.76, 7.14, 7.28], [1.76, 8.92, 8.22], [-0.02, 8.92, 9.15], [1.76, 7.14, 9.89], [-0.02, 7.13, 10.86], [-0.0, 8.91, 11.86], [1.78, 7.13, 12.45], [1.78, 8.91, 13.47], [0.0, 8.91, 14.51], [1.78, 7.13, 15.01], [0.0, 7.13, 16.04], [0.0, 8.91, 17.08], [1.78, 7.13, 17.58], [1.78, 8.91, 18.62], [0.01, 8.83, 19.6], [1.93, 7.2, 20.25], [0.02, 7.15, 21.11], [0.26, 9.01, 22.09], [1.87, 7.06, 23.01], [1.91, 8.98, 23.73], [0.19, 9.08, 24.78], [1.76, 10.7, 7.28], [1.76, 12.48, 8.22], [-0.02, 12.48, 9.15], [1.76, 10.7, 9.89], [-0.02, 10.69, 10.86], [-0.0, 12.48, 11.86], [1.78, 10.69, 12.45], [-5.35, 5.35, 13.47], [0.0, 12.47, 14.51], [1.78, 10.69, 15.01], [0.0, 10.69, 16.04], [0.0, 12.47, 17.08], [1.78, 10.69, 17.58], [-5.35, 5.35, 18.62], [0.0, 12.64, 19.64], [1.74, 10.83, 20.23], [0.03, 10.89, 21.31], [0.22, 12.75, 22.28], [1.95, 10.89, 22.97], [-4.93, 5.54, 23.94], [0.44, 13.08, 24.85], [-1.81, 10.7, 7.28], [5.32, 5.35, 8.22], [3.54, 5.36, 9.15], [-1.8, 10.7, 9.89], [3.54, 3.56, 10.86], [3.56, 5.35, 11.86], [-1.78, 10.69, 12.45], [5.35, 5.35, 13.47], [3.56, 5.35, 14.51], [-1.78, 10.69, 15.01], [3.56, 3.56, 16.04], [3.56, 5.35, 17.08], [-1.78, 10.69, 17.58], [5.35, 5.35, 18.62], [3.56, 5.26, 19.67], [-1.69, 10.8, 20.26], [3.47, 3.57, 21.11], [3.5, 5.18, 22.36], [-1.29, 10.92, 23.03], [-1.24, 12.64, 24.01], [2.28, 3.88, 25.06], [5.32, 7.14, 7.28], [5.32, 8.92, 8.22], [3.54, 8.92, 9.15], [5.33, 7.14, 9.89], [3.54, 7.13, 10.86], [3.56, 8.91, 11.86], [5.35, 7.13, 12.45], [-1.78, 1.78, 13.47], [3.56, 8.91, 14.51], [5.35, 7.13, 15.01], [3.56, 7.13, 16.04], [3.56, 8.91, 17.08], [5.35, 7.13, 17.58], [-1.78, 1.78, 18.62], [3.59, 9.23, 19.56], [5.22, 7.16, 20.26], [3.54, 7.04, 21.48], [3.44, 8.94, 22.13], [5.12, 7.12, 23.19], [-1.59, 1.8, 24.1], [3.54, 8.83, 24.85], [-1.38, 2.7, 42.93], [-2.81, 5.55, 43.1], [-2.8, 5.55, 39.89], [-1.38, 2.7, 39.84], [-1.38, 2.69, 36.69], [-2.81, 5.55, 36.69], [-2.81, 5.55, 33.51], [-1.38, 2.69, 33.51], [-1.37, 2.7, 30.33], [-2.82, 5.55, 30.39], [-2.85, 5.6, 27.25], [-1.46, 2.77, 27.12], [-4.23, 8.4, 42.93], [1.47, 4.12, 43.1], [1.47, 4.12, 39.89], [-4.23, 8.4, 39.84], [-4.24, 8.4, 36.69], [1.47, 4.12, 36.69], [1.47, 4.12, 33.51], [-4.24, 8.4, 33.51], [-4.27, 8.4, 30.41], [1.49, 4.14, 30.3], [1.28, 4.22, 27.04], [-4.35, 8.4, 27.34], [4.32, 5.55, 42.93], [2.89, 8.4, 43.1], [2.9, 8.4, 39.89], [4.32, 5.55, 39.84], [4.32, 5.55, 36.69], [2.89, 8.4, 36.69], [2.89, 8.4, 33.51], [4.32, 5.55, 33.51], [4.34, 5.53, 30.37], [2.94, 8.37, 30.32], [2.94, 8.47, 27.12], [4.52, 5.59, 26.53], [1.47, 11.25, 42.93], [0.04, 14.1, 43.1], [0.05, 14.1, 39.89], [1.47, 11.25, 39.84], [1.47, 11.25, 36.69], [0.04, 14.1, 36.69], [0.04, 14.1, 33.51], [1.47, 11.25, 33.51], [1.46, 11.24, 30.3], [-0.0, 14.09, 30.28], [-6.97, 7.04, 26.96], [1.53, 11.22, 27.14], [0.04, 6.97, 42.93], [-1.38, 9.82, 43.1], [-1.38, 9.83, 39.89], [0.04, 6.98, 39.84], [0.04, 6.97, 36.69], [-1.38, 9.82, 36.69], [-1.38, 9.82, 33.51], [0.04, 6.97, 33.51], [0.04, 7.0, 30.4], [-1.42, 9.85, 30.25], [-1.33, 9.61, 26.9], [0.08, 6.99, 27.39]], "largest_force_eV_per_A": 0.045}, "notes_on_the_results": {"warnings": ["The joined cell has rearranged, moving an atom of O in HfO₂ by 2.0 Å, and another search could end elsewhere."]}, "run_times": ["structure search with the learned potential PET-MAD and D3 (228 atoms): 817 s on 16 vCPUs (AMD EPYC).", "r²SCAN+rVV10 potentials and edges of a bulk crystal in our DFT code, 2 runs (2 to 6 atoms): 4 s each on 16 vCPUs (AMD EPYC).", "HSE06 band edges of a bulk crystal in our DFT code, 2 runs (2 to 6 atoms): 4 to 7 s each on 16 vCPUs (AMD EPYC).", "r²SCAN+rVV10 relaxation of a slab in our DFT code, 3 runs (60 to 228 atoms): 51 to 1,216 s each on 16 vCPUs (AMD EPYC).", "r²SCAN+rVV10 single point of a slab in our DFT code, 3 runs (60 to 228 atoms): 42 to 431 s each on 16 vCPUs (AMD EPYC)."]}